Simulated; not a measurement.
{"formula": "Ag2B2SeS3", "space_group": "C2", "property": "surface energy and band edges", "of": {"face": "(1 1 -1)", "terminations": ["Se, with B at 0.35 Å beneath it as cut", "S, with Ag at 0.30 Å beneath it as cut"]}, "method": {"name": "r²SCAN on a slab", "program": "dft"}, "notes": ["The cut breaks 5.9 Ag–S (2.54 to 2.63 Å), 2.9 B–S (1.94 Å) and 2.9 B–Se (2.12 Å) bonds per nm², besides 2.9 Ag–Se (3.45 Å) contacts, for the two new faces together.", "The slab's two sides differ, so its energy and stress are their means, and any pair of numbers is in the order of the terminations.", "The slab is bare and stoichiometric. A learned potential (PET-OMat) chose its cut.", "The remaining notes are on the crystal's structure and ground state.", "r²SCAN puts Cu's and Ag's filled d levels too high, so such a compound's gap is typically 0.6 to 1.1 eV too narrow, and can close."], "caution": "Some of these results are doubtful; see the notes after them.", "values": {"mean_surface_energy_J_per_m2": null, "ionisation_energy_eV": null, "electron_affinity_eV": null}, "structure": {"cell": {"a": 10.075, "b": 5.472, "c": 5.699, "beta": 121.21}, "sites": [["Ag", "4c", 0.1391, 0, 0.8991], ["B", "4c", 0.1289, 0.463, 0.3893], ["Se", "2a", 0, 0.6348, 0], ["S", "2b", 0, 0.296, 0.5], ["S", "4c", 0.2593, 0.2235, 0.3529]], "relaxed_in": "r²SCAN", "starting_structure": "a guess, made by putting other elements into a known structure and scaling its cell", "slab": {"atoms": 40, "thickness_A": 19.7, "surface_cell": {"a": 5.73, "b": 5.97, "gamma": 95.1}}}, "ground_state": {"method": "r²SCAN", "program": "dft", "energy_above_hull_meV_per_atom": 83, "magnetic_order": "none"}, "notes_on_the_results": {"notes": ["As cut, the slab has an electric field inside, from a polar cut or from charge that passes between its sides, and it wasn't relaxed. Another termination of this face needn't have one. Such a field tilts a slab's levels, and makes its energy depend on its thickness. So its figures are unreliable, and none is given as a value."], "on_the_method": {"known_error": "None applies, since it gives no value."}}, "run_times": {"this_property": ["The learned potential PET-OMat, first guess at the structure, which DFT may not use (8 atoms): 10 s on 4 vCPUs (AMD EPYC).", "The learned potential PET-OMat, screening and relaxations of candidate slabs, 4 runs (at most 128 atoms): from 1.7 min (1 face) to 8.3 min (14 faces) on 16 vCPUs, summing to 14 min.", "r²SCAN single point, 10 runs (cell with vacuum): from 8 s (48 atoms, 6 k-points) to 25 s (80 atoms, 8 k-points) on 16 vCPUs, summing to 2.7 min.", "r²SCAN single point, 6 runs: from 7 s (8 atoms, 80 k-points) to 42 s (56 atoms, 3 k-points, cell with vacuum) on 4 vCPUs (Intel Xeon), summing to 2.2 min.", "r²SCAN relaxation in a fixed cell, 6 runs (cell with vacuum): from 9 s (24 atoms, 9 k-points, 6 steps) to 62 s (80 atoms, 6 k-points, 7 steps) on 16 vCPUs, summing to 3.2 min.", "r²SCAN single point with band energies, 3 runs (cell with vacuum): from 32 s (40 atoms, 16 k-points, bands at 38 k-points) to 2.1 min (80 atoms, 8 k-points, bands at 18 k-points) on 16 vCPUs, summing to 4.2 min.", "r²SCAN single point with band energies, 2 runs (8 atoms, bands at 1 k-point): 7 s (48 k-points) and 9 s (75 k-points) on 4 vCPUs (Intel Xeon).", "HSE06 single point with band energies (8 atoms, 75 k-points, bands at 6 k-points): 14 s on 16 vCPUs (AMD EPYC).", "HSE06 single point, 3 runs (cell with vacuum): from 19 s (24 atoms, 9 k-points) to 94 s (56 atoms, 3 k-points) on 16 vCPUs, summing to 3.0 min.", "Together these used 7.6 vCPU-hours.", "These runs were for 5 cuts of its faces together."]}}